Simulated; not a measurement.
{"series": "Mg clusters on monolayer 1T-PtSe₂", "what_changes": "the number of atoms", "about": "These values are gathered from the members' own records, and the series may have further members that aren't given here. A pair of members is compared in the methods that have both. The methods disagree on it if two put it in opposite orders, each by more than any stated margin, and it's otherwise too close to tell if one is within that margin. Signs are counted likewise. A percentage is null where the mean size is within the margin. Agreement between methods doesn't show that they're right.", "quantities": [{"quantity": "heaped less flat, for the whole cluster (positive if flat is lower), in eV", "methods_and_checks": ["Slab DFT in our DFT code, on the lowest flat and heaped clusters that a search with learned potentials and DFT found. Each semilocal method relaxed those, and any hybrid's or VASP's values are single points. A positive binding is a gain. One that breaks or much stretches a bond of the slab counts as reacted, and is used only where no other was found, or where most clusters react. A cluster is heaped if an atom sits on top of others, or stands over 1.2 Å above one and clearly further from the slab, so an upright one counts. Any other is called flat, and can be tilted, puckered or even three-dimensional. Either may be a saddle. This method missed our own marks against measurements. In r²SCAN+rVV10, dimers' binding on metals had a median error of 47% (0.09 eV; always guessing the measured median gives 34%), too strong in 6 of 14, with the right sign in 10 of 11 changes over 0.1 eV. Lone atoms' binding, nearly all on metals, had a median error of 26% (0.53 eV; always guessing the measured median gives 15%), too strong in 21 of 26, with the right sign in 48 of 62 changes over 0.1 eV. Whether the flat cluster of six is the lower gave the observed wetting in 50 of 59 pairs, and wrongly said 'wets' in 9 and 'does not wet' in 0, while guessing that metals alone are wetted gets 50. No nitride, silica or passivated face was among these. The search can miss a form's lowest cluster, and the slab, its mesh or a sheet's cell can be too small. A search of twice the effort from another seed, on 25 random pairs whose surface mostly stays intact, ended over 0.1 eV lower for 8 of 129 structures and as much higher for 1 (by at most 1.2 eV, or 11% of that one's binding against free atoms). It found 6 forms that the first hadn't, and missed 3. With a denser mesh (and a metal one layer thicker) or a wider sheet, the binding per atom of 12 clusters of four against free atoms moved by at most 0.09 eV (2%). Heaped less flat moved by at most 0.11 eV (10% of its mean size), but for one case whose new search missed the lowest heap, by 2.0 eV."], "members": [{"member": "2 atoms", "r²SCAN+rVV10": 0.44, "PBEsol": 0.54, "rev-vdW-DF2": 0.41, "HSE06+D3(BJ)": 0.52}, {"member": "3 atoms", "note": "A reacted structure lies 4.3 eV lower in r²SCAN+rVV10. Its own record lists doubts.", "r²SCAN+rVV10": 0.12, "PBEsol": 0.32, "rev-vdW-DF2": 0.19}, {"member": "4 atoms", "note": "Its flat form's atoms differ in height by 2.1 Å, so that form isn't a level layer. A reacted structure lies 4.1 eV lower in r²SCAN+rVV10. Its own record lists doubts.", "r²SCAN+rVV10": 0.18, "PBEsol": 0.01, "rev-vdW-DF2": 0.01, "HSE06+D3(BJ)": 0.22}, {"member": "5 atoms", "note": "Its flat form's atoms differ in height by 1.9 Å, so that form isn't a level layer. A reacted structure lies 6.0 eV lower in r²SCAN+rVV10. Its own record lists doubts.", "r²SCAN+rVV10": 0.03, "PBEsol": 0.15}, {"member": "6 atoms", "note": "Its flat form's atoms differ in height by 1.6 Å, so that form isn't a level layer. A reacted structure lies 8.1 eV lower in r²SCAN+rVV10. Its own record lists doubts.", "r²SCAN+rVV10": -0.31, "PBEsol": -0.27, "rev-vdW-DF2": -0.2, "HSE06+D3(BJ)": -0.17}], "agreement": {"margin": 0.05, "all methods": {"on_each_member's_sign": {"agree": 3, "disagree": 0, "too_close_to_tell": 2}, "on_each_pair's_order": {"agree": 8, "disagree": 2}}, "PBEsol against r²SCAN+rVV10": {"on_each_member's_sign": {"agree": 3, "disagree": 0, "too_close_to_tell": 2}, "on_each_pair's_order": {"agree": 8, "disagree": 2}, "mean_difference": 0.058, "mean_absolute_difference_as_percent_of_the_mean_size": 58.3, "mean_absolute_difference_in_changes_between_members_as_percent_of_their_mean_size": 49.7}, "rev-vdW-DF2 against r²SCAN+rVV10": {"on_each_member's_sign": {"agree": 3, "disagree": 0, "too_close_to_tell": 1}, "on_each_pair's_order": {"agree": 5, "disagree": 1}, "mean_difference": -0.005, "mean_absolute_difference_as_percent_of_the_mean_size": 36.2, "mean_absolute_difference_in_changes_between_members_as_percent_of_their_mean_size": 40.7}, "HSE06+D3(BJ) against r²SCAN+rVV10": {"on_each_member's_sign": {"agree": 3, "disagree": 0}, "on_each_pair's_order": {"agree": 3, "disagree": 0}, "mean_difference": 0.0867, "mean_absolute_difference_as_percent_of_the_mean_size": 28.0, "mean_absolute_difference_in_changes_between_members_as_percent_of_their_mean_size": 13.3}}}, {"quantity": "binding of the last atom, against a lone adatom, in eV", "methods_and_checks": ["Slab DFT in our DFT code, on the lowest flat and heaped clusters that a search with learned potentials and DFT found. Each semilocal method relaxed those, and any hybrid's or VASP's values are single points. A positive binding is a gain. One that breaks or much stretches a bond of the slab counts as reacted, and is used only where no other was found, or where most clusters react. A cluster is heaped if an atom sits on top of others, or stands over 1.2 Å above one and clearly further from the slab, so an upright one counts. Any other is called flat, and can be tilted, puckered or even three-dimensional. Either may be a saddle. This method missed our own marks against measurements. In r²SCAN+rVV10, dimers' binding on metals had a median error of 47% (0.09 eV; always guessing the measured median gives 34%), too strong in 6 of 14, with the right sign in 10 of 11 changes over 0.1 eV. Lone atoms' binding, nearly all on metals, had a median error of 26% (0.53 eV; always guessing the measured median gives 15%), too strong in 21 of 26, with the right sign in 48 of 62 changes over 0.1 eV. Whether the flat cluster of six is the lower gave the observed wetting in 50 of 59 pairs, and wrongly said 'wets' in 9 and 'does not wet' in 0, while guessing that metals alone are wetted gets 50. No nitride, silica or passivated face was among these. The search can miss a form's lowest cluster, and the slab, its mesh or a sheet's cell can be too small. A search of twice the effort from another seed, on 25 random pairs whose surface mostly stays intact, ended over 0.1 eV lower for 8 of 129 structures and as much higher for 1 (by at most 1.2 eV, or 11% of that one's binding against free atoms). It found 6 forms that the first hadn't, and missed 3. With a denser mesh (and a metal one layer thicker) or a wider sheet, the binding per atom of 12 clusters of four against free atoms moved by at most 0.09 eV (2%). Heaped less flat moved by at most 0.11 eV (10% of its mean size), but for one case whose new search missed the lowest heap, by 2.0 eV."], "members": [{"member": "2 atoms", "r²SCAN+rVV10": -0.01, "PBEsol": -0.01, "rev-vdW-DF2": -0.04, "HSE06+D3(BJ)": 0.11}, {"member": "3 atoms", "note": "A reacted structure lies 4.3 eV lower in r²SCAN+rVV10. Its own record lists doubts.", "r²SCAN+rVV10": 0.3, "PBEsol": 0.3, "rev-vdW-DF2": 0.18}, {"member": "4 atoms", "note": "Its flat form's atoms differ in height by 2.1 Å, so that form isn't a level layer. A reacted structure lies 4.1 eV lower in r²SCAN+rVV10. Its own record lists doubts.", "r²SCAN+rVV10": 0.58, "PBEsol": 0.27, "rev-vdW-DF2": 0.24}, {"member": "5 atoms", "note": "Its flat form's atoms differ in height by 1.9 Å, so that form isn't a level layer. A reacted structure lies 6.0 eV lower in r²SCAN+rVV10. Its own record lists doubts.", "r²SCAN+rVV10": 0.36, "PBEsol": 0.36, "rev-vdW-DF2": 0.17}, {"member": "6 atoms", "note": "Its flat form's atoms differ in height by 1.6 Å, so that form isn't a level layer. A reacted structure lies 8.1 eV lower in r²SCAN+rVV10. Its own record lists doubts.", "r²SCAN+rVV10": 0.41, "PBEsol": 0.34, "rev-vdW-DF2": 0.29}], "agreement": {"margin": 0.05, "all methods": {"on_each_member's_sign": {"agree": 4, "disagree": 0, "too_close_to_tell": 1}, "on_each_pair's_order": {"agree": 4, "disagree": 2, "too_close_to_tell": 4}}, "PBEsol against r²SCAN+rVV10": {"on_each_member's_sign": {"agree": 4, "disagree": 0, "too_close_to_tell": 1}, "on_each_pair's_order": {"agree": 5, "disagree": 2, "too_close_to_tell": 3}, "mean_difference": -0.076, "mean_absolute_difference_as_percent_of_the_mean_size": 22.9, "mean_absolute_difference_in_changes_between_members_as_percent_of_their_mean_size": 53.5}, "rev-vdW-DF2 against r²SCAN+rVV10": {"on_each_member's_sign": {"agree": 4, "disagree": 0, "too_close_to_tell": 1}, "on_each_pair's_order": {"agree": 7, "disagree": 0, "too_close_to_tell": 3}, "mean_difference": -0.16, "mean_absolute_difference_as_percent_of_the_mean_size": 48.2, "mean_absolute_difference_in_changes_between_members_as_percent_of_their_mean_size": 53.5}}}, {"quantity": "energy per atom over the bulk metal, in eV", "methods_and_checks": ["Slab DFT in our DFT code, on the lowest flat and heaped clusters that a search with learned potentials and DFT found. Each semilocal method relaxed those, and any hybrid's or VASP's values are single points. A positive binding is a gain. One that breaks or much stretches a bond of the slab counts as reacted, and is used only where no other was found, or where most clusters react. A cluster is heaped if an atom sits on top of others, or stands over 1.2 Å above one and clearly further from the slab, so an upright one counts. Any other is called flat, and can be tilted, puckered or even three-dimensional. Either may be a saddle. This method missed our own marks against measurements. In r²SCAN+rVV10, dimers' binding on metals had a median error of 47% (0.09 eV; always guessing the measured median gives 34%), too strong in 6 of 14, with the right sign in 10 of 11 changes over 0.1 eV. Lone atoms' binding, nearly all on metals, had a median error of 26% (0.53 eV; always guessing the measured median gives 15%), too strong in 21 of 26, with the right sign in 48 of 62 changes over 0.1 eV. Whether the flat cluster of six is the lower gave the observed wetting in 50 of 59 pairs, and wrongly said 'wets' in 9 and 'does not wet' in 0, while guessing that metals alone are wetted gets 50. No nitride, silica or passivated face was among these. The search can miss a form's lowest cluster, and the slab, its mesh or a sheet's cell can be too small. A search of twice the effort from another seed, on 25 random pairs whose surface mostly stays intact, ended over 0.1 eV lower for 8 of 129 structures and as much higher for 1 (by at most 1.2 eV, or 11% of that one's binding against free atoms). It found 6 forms that the first hadn't, and missed 3. With a denser mesh (and a metal one layer thicker) or a wider sheet, the binding per atom of 12 clusters of four against free atoms moved by at most 0.09 eV (2%). Heaped less flat moved by at most 0.11 eV (10% of its mean size), but for one case whose new search missed the lowest heap, by 2.0 eV."], "members": [{"member": "2 atoms", "r²SCAN+rVV10": 0.83, "PBEsol": 0.76, "rev-vdW-DF2": 0.59}, {"member": "3 atoms", "note": "A reacted structure lies 4.3 eV lower in r²SCAN+rVV10. Its own record lists doubts.", "r²SCAN+rVV10": 0.73, "PBEsol": 0.66, "rev-vdW-DF2": 0.52}, {"member": "4 atoms", "note": "Its flat form's atoms differ in height by 2.1 Å, so that form isn't a level layer. A reacted structure lies 4.1 eV lower in r²SCAN+rVV10. Its own record lists doubts.", "r²SCAN+rVV10": 0.61, "PBEsol": 0.62, "rev-vdW-DF2": 0.47}, {"member": "5 atoms", "note": "Its flat form's atoms differ in height by 1.9 Å, so that form isn't a level layer. A reacted structure lies 6.0 eV lower in r²SCAN+rVV10. Its own record lists doubts.", "r²SCAN+rVV10": 0.58, "PBEsol": 0.57, "rev-vdW-DF2": 0.45}, {"member": "6 atoms", "note": "Its flat form's atoms differ in height by 1.6 Å, so that form isn't a level layer. A reacted structure lies 8.1 eV lower in r²SCAN+rVV10. Its own record lists doubts.", "r²SCAN+rVV10": 0.55, "PBEsol": 0.55, "rev-vdW-DF2": 0.42}], "agreement": {"margin": 0.04, "all methods": {"on_each_member's_sign": {"agree": 5, "disagree": 0}, "on_each_pair's_order": {"agree": 7, "disagree": 0, "too_close_to_tell": 3}}, "PBEsol against r²SCAN+rVV10": {"on_each_member's_sign": {"agree": 5, "disagree": 0}, "on_each_pair's_order": {"agree": 7, "disagree": 0, "too_close_to_tell": 3}, "mean_difference": -0.028, "mean_absolute_difference_as_percent_of_the_mean_size": 4.8, "mean_absolute_difference_in_changes_between_members_as_percent_of_their_mean_size": 32.4}, "rev-vdW-DF2 against r²SCAN+rVV10": {"on_each_member's_sign": {"agree": 5, "disagree": 0}, "on_each_pair's_order": {"agree": 8, "disagree": 0, "too_close_to_tell": 2}, "mean_difference": -0.17, "mean_absolute_difference_as_percent_of_the_mean_size": 25.8, "mean_absolute_difference_in_changes_between_members_as_percent_of_their_mean_size": 42.3}}}]}